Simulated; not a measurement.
{"material": "P6₃/mmc Ti₂AlN(0001) on Pnna BiTaO₄(100)", "family": "metals on semiconductors and insulators", "design": {"substrate": "BiTaO4", "film": "Ti2AlN", "fit": 1}, "method": "One abrupt interface between two stoichiometric slabs in vacuum, at 0 K, with the film strained to the substrate. Indices are on the axes of each space group's standard setting. Each crystal was relaxed beforehand in r²SCAN+rVV10 in VASP. The learned potential PET-MAD ranked its faces and endings, and with D3 chose the arrangement, and but for magnetic metals and some other magnets set the film's thinning and inner displacements and each slab's far face, which DFT holds as they are. r²SCAN+rVV10 in our DFT code (PAW, 480 eV, dipole correction) relaxed up to 6 Å on each side of the interface, and the same atoms of each slab alone, for up to three pairs of endings. The values are those of the pair with the highest work of separation less the cost of its two cuts, which is the potential's less what the bare slabs gain in DFT. That pair's bare substrate is then looked up in a table, made once beforehand, of the slabs that this library's calculations relaxed for the same cut of that face. The lowest in the same cell and on the same k-mesh is taken, unless one on another mesh, or in a smaller cell that tiles this one, is clearly lower. Any with more paired anions is passed over. The table's slab is run as it stands, in this cell and on this k-mesh, and here it's 0.17 J/m² lower than the search's own. So the work of separation, the substrate's bare levels and the dipole are that slab's. The bare film is the search's own, and may not be its lowest. The field that carries the joined cell's band edges to the interface is still fitted with the search's own slab. Band edges are those of the unstrained bulk crystals in HSE06, plus any spin–orbit shift, lined up by the atoms' potentials in each slab's middle, and followed to the interface along any field there. The spin–orbit shifts of BiTaO₄ are HSE06's own, on that build. They're how far the whole zone's edges move, against the mean potential, when the coupling is turned on.", "check_against_measurements": {"summary": "The barriers were compared with published measurements on 249 pairs, whatever face was measured and with a pair's two barriers related by its measured gap, and were 0.45 eV off for electrons and 0.53 for holes (root mean square), with the largest misses on wide gaps. Their differences between two substrates under one metal beat predicting none, though for electrons only narrowly without the gaps of over 5 eV, but those between two metals on one substrate didn't: they were 0.44 eV off against 0.38, though 70% of those measured at 0.2 eV or more had the right sign. The works were compared with those of 62 pairs, mostly from liquid drops on ceramics or glass and then raised by 28% (the median by which the solid metals' calculated surface energies exceed their liquids' measured surface tensions), and were 0.76 J/m² too high on average, most of all on nitrides, SiC and diamond, and their differences were worse than predicting none (1.04 against 0.54 J/m²). The dipole is unchecked. Where two metals' barriers were calculated to differ by 0.65 eV or more, the measured difference was typically a third of that, so a ranking of metals is the calculation's, and may not hold in real contacts. The 25 electron barriers that were calculated at 0.6 eV or less, with 1.5 eV or more for holes, were 0.5 eV too low on average. About a fifth of the library was added after this comparison: most of its magnets, ordered alloys and semimetals, every crystal of over 24 atoms, and those with Pr, Nd or a noble gas. Eleven electron barriers with those metals, seven of them Cr's, were then 0.77 eV off, or 0.43 without Cr on BN, which was 2.2 eV too low. Three more were stopped unfinished.", "properties": {"electron barrier": {"bar": "missed, with an error in a change of substrate of 0.63 eV, against a bar of 0.40 and 1.31 for predicting no change", "least_change_taken_as_resolved": "0.65 eV"}, "hole barrier": {"bar": "missed, with an error in a change of substrate of 0.80 eV, against a bar of 0.40 and 1.71 for predicting no change", "least_change_taken_as_resolved": "0.8 eV"}}, "failed": {"a barrier's change between two metals on one substrate": "an error of 0.44 eV, against a bar of 0.40 and 0.38 for predicting no change", "work of separation": "an error in a change of 1.04 J/m², against a bar of 0.45 and 0.54 for predicting no change"}}, "known_limit": "Against measurements of liquid metals on crystals with a gap, this method's works of separation did worse than predicting no change. They are those of ideal, clean faces, and can be many times the measured ones, above all on diamond, SiC and nitrides.", "warnings": ["Nothing tests how far the two crystals would react in time, or whether this interface could be grown. Other faces, endings or oxygen contents can give very different values."], "caution": "Some of these results are doubtful; see the notes after them.", "substrate": {"formula": "BiTaO4", "space_group": "Pnna", "lattice_lengths_A": [5.634, 11.756, 4.963], "face": "(100)", "cells_in_the_ending": 1, "outer_planes_before_relaxing": "TaO₂, O₂ at 0.3 Å, Bi₂ at 0.9 Å, TaO₂ at 1.5 Å", "on_the_relaxed_bare_face": "each element's outermost atom lies at a depth of 0.0 Å for O, 0.3 Å for Bi and 1.2 Å for Ta", "hse06_gap_eV": 4.14, "r2scan_rvv10_gap_without_spin_orbit_coupling_eV": 3.47, "spin_orbit_coupling_included": true, "bare_ionisation_energy_eV": 7.22, "bare_electron_affinity_eV": 3.08}, "film": {"formula": "Ti2AlN", "space_group": "P6_3/mmc", "lattice_lengths_A": [2.975, 2.975, 13.605], "face": "(0001)", "cells_in_the_ending": 1, "outer_planes_before_relaxing": "Ti, N at 1.2 Å, Ti at 2.3 Å", "on_the_relaxed_bare_face": "each element's outermost atom lies at a depth of 0.0 Å for Ti, 1.2 Å for N and 4.6 Å for Al", "note": "The lattice lengths are the unstrained crystal's, and the bare levels the strained film's.", "bare_work_function_eV": 4.91}, "fit": "8 cells of Ti₂AlN(0001) on 1 of BiTaO₄(100), with [1-100] along [001], in 58.3 Å² and 148 atoms; the film is strained by −1.2% and −3.7% in the plane and +1.5% along its normal", "values": {"electron_barrier_eV": 0.29, "hole_barrier_eV": 3.85, "work_of_separation_J_per_m2": 4.22, "shortest_distance_across_A": 1.99, "interface_dipole_eV": 1.54}, "standard_errors": {}, "definitions": {"electron_barrier_eV": "The substrate's conduction edge less the Fermi level.", "hole_barrier_eV": "The Fermi level less the substrate's valence edge.", "work_of_separation_J_per_m2": "The energy to part the interface into two relaxed slabs, with the film still strained.", "shortest_distance_across_A": "The shortest distance between an atom of the substrate and one of the film.", "interface_dipole_eV": "How far joining raises the film's levels against the substrate's, from where a common vacuum level puts them."}, "search": ["the learned potential PET-MAD, with D3's dispersion, relaxed 32 placings of 2 pairs of endings, and has a work of separation of 5.00 J/m² for this one, against its own bare slabs", "BiTaO₄ ends, before relaxing and in one cell of its face, in TaO₂, O₂ at 0.3 Å, Bi₂ at 0.9 Å, TaO₂ at 1.5 Å", "Ti₂AlN ends, before relaxing and in one cell of its face, in Ti, N at 1.2 Å, Ti at 2.3 Å"], "other_endings": [], "bonding": "shortest distance across 1.99 Å (Ti–O, the film's atom first); contacts within 1.17 times their covalent radii and 0.7 Å of both atoms' shortest: Ti–O 25.7 per nm² at 1.99–2.34 Å, Ti–Bi 1.7 per nm² at 2.83 Å", "structure": {"cell_A": [[4.963, 0.0, 0.0], [0.0, 11.756, 0.0], [0.0, 0.0, 46.08]], "symbols": "O O Ta O O Bi Bi O O Ta O O O O Ta O O Bi Bi O O Ta O O O O Ta O O Bi Bi O O Ta O O O O Ta O O Bi Bi O O Ta O O O O Ta O O Bi Bi O O Ta O O O O Ta O O Bi Bi O O Ta O O O O Ta O O Bi Bi O O Ta O O Al Ti N Ti Al Ti N Ti Al Ti N Ti Al Ti N Ti Al Ti N Ti Al Ti N Ti Al Ti N Ti Al Ti N Ti Al Ti N Ti Al Ti N Ti Al Ti N Ti Al Ti N Ti Al Ti N Ti Al Ti N Ti Al Ti N Ti Al Ti N Ti", "substrate_atoms": 84, "positions_from_the_learned_potential_A": [[4.55, 1.93, 7.39], [3.05, 4.44, 7.11], [3.67, 3.33, 8.34], [4.88, 7.75, 7.96], [2.48, 9.23, 7.55], [0.82, 0.43, 8.17], [1.3, 6.19, 7.92], [0.25, 4.28, 9.08], [2.23, 2.09, 8.91], [3.59, 8.85, 8.87], [4.4, 10.72, 9.12], [2.64, 7.0, 9.33], [0.16, 1.38, 10.07], [2.69, 4.28, 10.01], [1.31, 2.99, 10.56], [4.8, 8.19, 10.64], [2.45, 9.46, 10.47], [3.79, 11.65, 11.09], [3.65, 6.03, 11.06], [0.05, 3.65, 11.78], [2.46, 2.19, 11.79], [1.2, 8.8, 11.75], [0.46, 10.65, 12.0], [2.0, 6.99, 12.03], [4.52, 1.14, 13.03], [2.92, 4.73, 13.03], [3.72, 2.94, 13.3], [0.04, 8.17, 13.33], [2.45, 9.46, 13.33], [1.12, 0.0, 13.94], [1.36, 5.88, 13.94], [0.04, 3.58, 14.56], [2.45, 2.29, 14.56], [3.72, 8.82, 14.59], [4.52, 10.61, 14.86], [2.92, 7.02, 14.86], [0.44, 1.14, 15.84], [2.04, 4.73, 15.84], [1.24, 2.94, 16.12], [4.93, 8.17, 16.15], [2.52, 9.46, 16.15], [3.84, 0.0, 16.76], [3.6, 5.88, 16.76], [4.93, 3.58, 17.38], [2.52, 2.29, 17.38], [1.24, 8.82, 17.41], [0.44, 10.61, 17.68], [2.04, 7.02, 17.68], [4.52, 1.14, 18.66], [2.92, 4.73, 18.66], [3.72, 2.94, 18.93], [0.04, 8.17, 18.96], [2.45, 9.46, 18.96], [1.12, 0.0, 19.58], [1.36, 5.88, 19.58], [0.04, 3.58, 20.19], [2.45, 2.29, 20.19], [3.72, 8.82, 20.22], [4.52, 10.61, 20.49], [2.92, 7.02, 20.49], [0.54, 1.11, 21.61], [1.99, 4.75, 21.55], [1.18, 2.99, 21.75], [4.95, 7.93, 21.68], [2.38, 9.64, 21.6], [3.73, 0.01, 22.29], [3.76, 5.94, 22.26], [4.81, 3.45, 23.08], [2.33, 2.76, 23.43], [1.32, 8.72, 22.86], [4.77, 10.14, 23.27], [2.4, 7.23, 23.16], [4.26, 1.09, 24.24], [3.11, 4.36, 26.1], [3.76, 2.86, 24.64], [0.22, 7.94, 24.47], [2.33, 9.7, 24.25], [1.04, 11.67, 25.17], [0.77, 5.84, 25.06], [0.49, 3.12, 26.21], [3.1, 1.79, 26.37], [4.03, 9.36, 25.05], [3.11, 10.62, 26.45], [3.18, 7.87, 26.24], [0.61, 0.29, 38.97], [4.75, 1.76, 36.72], [3.93, 0.3, 35.53], [0.63, 0.3, 34.34], [4.77, 1.77, 32.12], [0.63, 0.3, 29.93], [3.94, 0.31, 28.78], [4.75, 1.76, 27.55], [0.61, 3.23, 38.97], [4.75, 4.7, 36.72], [3.93, 3.24, 35.53], [0.63, 3.24, 34.34], [4.77, 4.71, 32.12], [0.61, 3.26, 29.86], [3.89, 3.23, 28.7], [4.69, 4.66, 27.46], [3.09, 1.76, 38.97], [2.27, 3.23, 36.72], [1.45, 1.77, 35.53], [3.11, 1.77, 34.34], [2.29, 3.24, 32.12], [3.1, 1.79, 29.91], [1.44, 1.78, 28.75], [2.19, 3.23, 27.46], [0.61, 6.17, 38.97], [4.75, 7.64, 36.72], [3.93, 6.17, 35.53], [0.63, 6.18, 34.34], [4.77, 7.65, 32.12], [0.63, 6.16, 29.83], [3.92, 6.17, 28.65], [4.75, 7.63, 27.51], [3.09, 4.7, 38.97], [2.27, 6.17, 36.72], [1.45, 4.71, 35.53], [3.11, 4.71, 34.34], [2.29, 6.18, 32.12], [3.09, 4.72, 29.83], [1.42, 4.72, 28.62], [2.29, 6.19, 27.33], [0.61, 9.11, 38.97], [4.75, 10.58, 36.72], [3.93, 9.11, 35.53], [0.63, 9.11, 34.34], [4.77, 10.59, 32.12], [0.64, 9.09, 29.89], [3.92, 9.11, 28.74], [4.79, 10.6, 27.57], [3.09, 7.64, 38.97], [2.27, 9.11, 36.72], [1.45, 7.64, 35.53], [3.11, 7.64, 34.34], [2.29, 9.12, 32.12], [3.11, 7.62, 29.87], [1.47, 7.62, 28.67], [2.28, 9.13, 27.54], [3.09, 10.58, 38.97], [2.27, 0.3, 36.72], [1.45, 10.58, 35.53], [3.11, 10.58, 34.34], [2.29, 0.3, 32.12], [3.12, 10.57, 29.92], [1.47, 10.59, 28.77], [2.32, 0.33, 27.61]], "relaxed_positions_A": [[4.55, 1.93, 7.39], [3.05, 4.44, 7.11], [3.67, 3.33, 8.34], [4.88, 7.75, 7.96], [2.48, 9.23, 7.55], [0.82, 0.43, 8.17], [1.3, 6.19, 7.92], [0.25, 4.28, 9.08], [2.23, 2.09, 8.91], [3.59, 8.85, 8.87], [4.4, 10.72, 9.12], [2.64, 7.0, 9.33], [0.16, 1.38, 10.07], [2.69, 4.28, 10.01], [1.31, 2.99, 10.56], [4.8, 8.19, 10.64], [2.45, 9.46, 10.47], [3.79, 11.65, 11.09], [3.65, 6.03, 11.06], [0.05, 3.65, 11.78], [2.46, 2.19, 11.79], [1.2, 8.8, 11.75], [0.46, 10.65, 12.0], [2.0, 6.99, 12.03], [4.52, 1.14, 13.03], [2.92, 4.73, 13.03], [3.72, 2.94, 13.3], [0.04, 8.17, 13.33], [2.45, 9.46, 13.33], [1.12, 0.0, 13.94], [1.36, 5.88, 13.94], [0.04, 3.58, 14.56], [2.45, 2.29, 14.56], [3.72, 8.82, 14.59], [4.52, 10.61, 14.86], [2.92, 7.02, 14.86], [0.44, 1.14, 15.84], [2.04, 4.73, 15.84], [1.24, 2.94, 16.12], [4.93, 8.17, 16.15], [2.52, 9.46, 16.15], [3.84, 0.0, 16.76], [3.6, 5.88, 16.76], [4.93, 3.58, 17.38], [2.52, 2.29, 17.38], [1.24, 8.82, 17.41], [0.44, 10.61, 17.68], [2.04, 7.02, 17.68], [4.52, 1.14, 18.66], [2.92, 4.73, 18.66], [3.72, 2.94, 18.93], [0.04, 8.17, 18.96], [2.45, 9.46, 18.96], [1.12, 0.0, 19.58], [1.36, 5.88, 19.58], [0.04, 3.58, 20.19], [2.45, 2.29, 20.19], [3.72, 8.82, 20.22], [4.52, 10.61, 20.49], [2.92, 7.02, 20.49], [0.56, 1.1, 21.61], [1.97, 4.77, 21.54], [1.2, 2.99, 21.79], [4.94, 7.97, 21.69], [2.37, 9.67, 21.55], [3.74, 0.02, 22.31], [3.78, 5.9, 22.3], [4.85, 3.44, 23.12], [2.37, 2.78, 23.41], [1.34, 8.76, 22.85], [4.8, 10.19, 23.27], [2.42, 7.28, 23.13], [4.25, 1.11, 24.25], [3.06, 4.35, 26.13], [3.78, 2.89, 24.69], [0.26, 8.0, 24.49], [2.36, 9.79, 24.19], [1.01, 11.71, 25.17], [0.78, 5.83, 25.0], [0.48, 3.11, 26.2], [3.08, 1.78, 26.37], [4.02, 9.37, 25.06], [3.08, 10.6, 26.45], [3.16, 7.89, 26.25], [0.6, 0.28, 39.02], [4.75, 1.76, 36.77], [3.92, 0.29, 35.58], [0.62, 0.29, 34.39], [4.76, 1.76, 32.16], [0.62, 0.3, 29.94], [3.94, 0.29, 28.81], [4.72, 1.78, 27.58], [0.6, 3.22, 39.02], [4.75, 4.69, 36.77], [3.92, 3.23, 35.58], [0.62, 3.23, 34.39], [4.76, 4.7, 32.16], [0.6, 3.26, 29.89], [3.88, 3.23, 28.72], [4.66, 4.64, 27.45], [3.09, 1.75, 39.02], [2.27, 3.23, 36.77], [1.44, 1.76, 35.58], [3.1, 1.76, 34.39], [2.28, 3.23, 32.16], [3.08, 1.79, 29.93], [1.42, 1.77, 28.76], [2.18, 3.2, 27.5], [0.6, 6.16, 39.02], [4.75, 7.63, 36.77], [3.92, 6.17, 35.58], [0.62, 6.17, 34.39], [4.76, 7.64, 32.16], [0.6, 6.15, 29.83], [3.9, 6.17, 28.65], [4.7, 7.66, 27.54], [3.09, 4.69, 39.02], [2.27, 6.16, 36.77], [1.44, 4.7, 35.58], [3.1, 4.7, 34.39], [2.28, 6.17, 32.16], [3.06, 4.72, 29.84], [1.4, 4.72, 28.61], [2.27, 6.18, 27.37], [0.6, 9.1, 39.02], [4.75, 10.57, 36.77], [3.92, 9.1, 35.58], [0.62, 9.11, 34.39], [4.76, 10.58, 32.16], [0.62, 9.08, 29.92], [3.9, 9.1, 28.76], [4.75, 10.58, 27.62], [3.09, 7.63, 39.02], [2.27, 9.1, 36.77], [1.44, 7.64, 35.58], [3.1, 7.64, 34.39], [2.28, 9.11, 32.16], [3.08, 7.61, 29.88], [1.43, 7.62, 28.68], [2.23, 9.12, 27.58], [3.09, 10.57, 39.02], [2.27, 0.29, 36.77], [1.44, 10.57, 35.58], [3.1, 10.57, 34.39], [2.28, 0.29, 32.16], [3.1, 10.56, 29.96], [1.45, 10.58, 28.79], [2.32, 0.31, 27.65]], "largest_force_eV_per_A": 0.066}, "notes_on_the_results": {"warnings": ["The joined cell has rearranged, moving an atom of O in BiTaO₄ by 1.9 Å, and another search could end elsewhere.", "The crystals have begun to react or mix, and the values include that. These atoms have lost at least half of their shortest bonds to their own crystal, and are bonded to the other: 2 O of BiTaO₄ (from Bi to Ti) and 1 Bi of BiTaO₄ (from O to Ti).", "Alone, the slab of BiTaO₄ has rearranged, moving an atom of Bi by 1.5 Å. Its bare levels are that slab's, and the work is measured against it.", "The method joins the film to the table's slab again only where under 0.5 J/m² of work is left, so this joined cell is the search's own, and may not be the lowest. A lower one would have a higher work, and could have another line-up and dipole.", "The comparison with measurements had each search's own bare slabs and joined cell, so it doesn't test a work that is found this way.", "The comparison with measurements had no search of the whole zone, and took every spin–orbit shift from r²SCAN, so it doesn't test how the edges of BiTaO₄ are found here."]}, "run_times": ["structure search with the learned potential PET-MAD and D3 (148 atoms): 684 s on 16 vCPUs (AMD EPYC).", "r²SCAN+rVV10 potentials and edges of a bulk crystal in our DFT code (24 atoms): 6 s on 16 vCPUs (AMD EPYC).", "HSE06 band edges of a bulk crystal in our DFT code (24 atoms): 16 s on 60 vCPUs (AMD EPYC).", "r²SCAN+rVV10 relaxation of a slab in our DFT code, 3 runs (64 to 148 atoms): 88 to 494 s each on 16 vCPUs (Intel Xeon).", "r²SCAN+rVV10 single point of a slab in our DFT code (148 atoms): 327 s on 60 vCPUs (Intel Xeon).", "r²SCAN+rVV10 single point of a slab in our DFT code, 2 runs (64 to 84 atoms): 53 to 134 s each on 16 vCPUs (AMD EPYC, Intel Xeon).", "r²SCAN+rVV10 single point of the table's slab in our DFT code (84 atoms): 158 s on 16 vCPUs (AMD EPYC).", "HSE06 band edges of BiTaO₄, at listed points and over the zone, in our DFT code (24 atoms): 24 s on 16 vCPUs (AMD EPYC).", "HSE06 band edges of BiTaO₄ over the zone, without and with spin–orbit coupling, each started from r²SCAN, in our DFT code (24 atoms): 418 s on 16 vCPUs (Intel Xeon)."]}